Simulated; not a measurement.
{"material": "P4₂/mmc PtS(101) on Aea2 Si₂CN₄(100)", "family": "junctions of semiconductors and insulators", "design": {"substrate": "Si2CN4", "film": "PtS", "fit": 1}, "method": "One abrupt interface between two stoichiometric slabs in vacuum, at 0 K, with the film strained to the substrate. Indices are on the axes of each space group's standard setting. Each crystal was relaxed beforehand in r²SCAN+rVV10 in VASP. The learned potential PET-MAD ranked its faces and endings, and with D3 chose the arrangement, and but for magnetic metals and some other magnets set the film's thinning and inner displacements and each slab's far face, which DFT holds as they are. r²SCAN+rVV10 in our DFT code (PAW, 480 eV, dipole correction) relaxed up to 6 Å on each side of the interface, and the same atoms of each slab alone, for up to three pairs of endings. The values are those of the pair with the highest work of separation less the cost of its two cuts, which is the potential's less what the bare slabs gain in DFT. Band edges are those of the unstrained bulk crystals in HSE06, plus any spin–orbit shift from r²SCAN in VASP, lined up by the atoms' potentials in each slab's middle, and followed to the interface along any field there.", "check_against_measurements": {"summary": "The valence offsets were compared with published measurements on 103 pairs, whatever face was measured, and the conduction offsets on 40, many of them derived from measured gaps. They were 0.91 and 0.93 eV off (root mean square). Half of the valence offsets were within 0.38 eV, but 19 missed by over 1 eV, and the worst by 3.9 eV. Sorted afterwards, those with a face that is said to be made neutral by a partly filled plane, or with a warning of a field, did no better than predicting no change, and those with a gap of over 6 eV were about 1.2 eV off. The work and the dipole are unchecked. About a fifth of the library was added after this comparison: most of its magnets, ordered alloys and semimetals, every crystal of over 24 atoms, and those with Pr, Nd or a noble gas.", "properties": {"valence offset": {"bar": "missed, with a mean error in a change of 0.92 eV, against a bar of 0.35 and 1.76 for predicting no change", "least_change_taken_as_resolved": "0.95 eV"}, "conduction offset": {"bar": "missed, with a mean error in a change of 0.70 eV, against a bar of 0.35 and 1.42 for predicting no change", "least_change_taken_as_resolved": "0.95 eV"}}}, "known_limit": "Our DFT code often warns that a k-mesh, which is shifted off Γ, lacks the crystal's symmetry. For 107 bulk crystals with that warning, the HSE06 gaps were within 0.1 eV of VASP's. Its effect on the slabs is untested.", "warnings": ["Nothing tests how far the two crystals would react in time, or whether this interface could be grown. Other faces, endings or oxygen contents can give very different values."], "substrate": {"formula": "Si2CN4", "space_group": "Aea2", "lattice_lengths_A": [5.447, 13.937, 4.835], "face": "(100)", "cells_in_the_ending": 1, "outer_planes_before_relaxing": "SiN, CN₂ at 0.7 Å, SiN at 1.3 Å, SiN at 2.8 Å", "on_the_relaxed_bare_face": "each element's outermost atom lies at a depth of 0.0 Å for N, 0.4 Å for C and 0.5 Å for Si", "hse06_gap_eV": 5.77, "r2scan_rvv10_gap_without_spin_orbit_coupling_eV": 4.9, "spin_orbit_coupling_included": false, "bare_ionisation_energy_eV": 7.69, "bare_electron_affinity_eV": 1.92}, "film": {"formula": "PtS", "space_group": "P4_2/mmc", "lattice_lengths_A": [3.476, 3.476, 6.121], "face": "(101)", "cells_in_the_ending": 1, "outer_planes_before_relaxing": "S, Pt₂ at 0.8 Å, S at 1.5 Å", "on_the_relaxed_bare_face": "each element's outermost atom lies at a depth of 0.0 Å for S and 0.7 Å for Pt", "note": "The lattice lengths are the unstrained crystal's, and the bare levels the strained film's.", "hse06_gap_eV": 1.57, "r2scan_rvv10_gap_without_spin_orbit_coupling_eV": 0.8, "spin_orbit_coupling_included": true, "bare_ionisation_energy_eV": 6.0, "bare_electron_affinity_eV": 4.44}, "fit": "4 cells of PtS(101) on 3 of Si₂CN₄(100), with [1-2-1] along [01-3], in 101.1 Å² and 275 atoms; the film is strained by +3.0% and +0.2% in the plane and −2.3% along its normal", "values": {"valence_offset_eV": 1.24, "conduction_offset_eV": -2.96, "work_of_separation_J_per_m2": 1.0, "shortest_distance_across_A": 1.68, "interface_dipole_eV": -0.44, "alignment": "straddling (type I), with the lower conduction edge in PtS and the higher valence edge in PtS"}, "standard_errors": {}, "definitions": {"valence_offset_eV": "The film's valence edge less the substrate's.", "conduction_offset_eV": "The film's conduction edge less the substrate's.", "work_of_separation_J_per_m2": "The energy to part the interface into two relaxed slabs, with the film still strained.", "shortest_distance_across_A": "The shortest distance between an atom of the substrate and one of the film.", "interface_dipole_eV": "How far joining raises the film's levels against the substrate's, from where a common vacuum level puts them."}, "search": ["the learned potential PET-MAD, with D3's dispersion, relaxed 32 placings, and has a work of separation of 1.16 J/m² for this one", "Si₂CN₄ ends, before relaxing and in one cell of its face, in SiN, CN₂ at 0.7 Å, SiN at 1.3 Å, SiN at 2.8 Å", "PtS ends, before relaxing and in one cell of its face, in S, Pt₂ at 0.8 Å, S at 1.5 Å"], "other_endings": [], "bonding": "shortest distance across 1.68 Å (S–N, the film's atom first); contacts within 1.17 times their covalent radii and 0.7 Å of both atoms' shortest: S–N 1.0 per nm² at 1.68 Å, Pt–N 2.0 per nm² at 2.10–2.20 Å, S–Si 1.0 per nm² at 2.22 Å, Pt–Si 2.0 per nm² at 2.35–2.54 Å", "structure": {"cell_A": [[7.253, 6.968, 0.0], [-7.253, 6.968, 0.0], [0.0, 0.0, 56.0]], "symbols": "N Si N C N Si N N Si N C N Si N N Si N C N Si N N Si N C N Si N N Si N C N Si N N Si N C N Si N N Si N C N Si N N Si N C N Si N N Si N C N Si N N Si N C N Si N N Si N C N Si N N Si N C N Si N N Si N C N Si N N Si N C N Si N N Si N C N Si N N Si N C N Si N N Si N C N Si N N Si N C N Si N N Si N C N Si N N Si N C N Si N N Si N C N Si N S Pt Pt S S Pt Pt S S Pt Pt S S Pt Pt S S Pt Pt S S Pt Pt S S Pt Pt S S Pt Pt S S Pt Pt S S Pt Pt S S Pt Pt S S Pt Pt S S Pt Pt S S Pt Pt S S Pt Pt S S Pt Pt S S Pt Pt S S Pt Pt S S Pt Pt S S Pt Pt S S Pt Pt S S Pt Pt S S Pt Pt S S Pt Pt S S Pt Pt S S Pt Pt S S Pt Pt S S Pt Pt S S Pt Pt S S Pt Pt S S Pt Pt S S Pt Pt S", "substrate_atoms": 147, "positions_from_the_learned_potential_A": [[1.68, 9.65, 7.48], [0.19, 9.3, 7.98], [-0.53, 7.8, 7.91], [-0.29, 6.6, 7.94], [-4.99, 5.42, 7.97], [2.4, 10.76, 8.5], [-0.75, 10.46, 8.78], [1.68, 10.71, 10.12], [0.0, 11.07, 10.24], [-0.27, 12.73, 10.42], [2.2, 6.93, 10.72], [2.19, 8.1, 11.0], [2.42, 9.76, 11.34], [-0.75, 10.16, 11.5], [1.68, 10.14, 12.85], [0.01, 9.78, 13.01], [-0.27, 8.16, 13.39], [-0.24, 6.97, 13.53], [-5.11, 5.77, 13.68], [2.42, 11.12, 14.06], [-0.74, 10.77, 14.21], [1.68, 10.77, 15.58], [0.01, 11.12, 15.73], [-0.27, 12.74, 16.12], [2.18, 6.97, 16.26], [2.14, 8.16, 16.4], [2.42, 9.78, 16.78], [-0.74, 10.14, 16.94], [1.68, 10.14, 18.3], [0.01, 9.78, 18.46], [-0.27, 8.16, 18.84], [-0.24, 6.97, 18.98], [-5.11, 5.77, 19.12], [2.42, 11.12, 19.51], [-0.74, 10.77, 19.66], [1.68, 10.75, 21.04], [-0.0, 11.1, 21.2], [-0.27, 12.72, 21.59], [2.18, 6.94, 21.72], [2.14, 8.13, 21.84], [2.41, 9.75, 22.23], [-0.73, 10.08, 22.41], [1.68, 10.06, 23.81], [0.03, 9.62, 23.92], [-0.06, 7.88, 24.03], [-0.2, 6.84, 24.6], [-4.89, 5.72, 23.92], [2.52, 11.25, 24.76], [-0.77, 10.39, 25.19], [-3.15, 9.65, 7.48], [-4.64, 9.3, 7.98], [-5.37, 7.8, 7.91], [-5.12, 6.6, 7.94], [4.68, 5.42, 7.97], [-2.44, 10.76, 8.5], [1.66, 3.5, 8.78], [-3.16, 10.71, 10.12], [2.42, 4.1, 10.24], [2.15, 5.76, 10.42], [-2.63, 6.93, 10.72], [-2.65, 8.1, 11.0], [-2.41, 9.76, 11.34], [1.67, 3.19, 11.5], [-3.15, 10.14, 12.85], [2.42, 2.82, 13.01], [-5.11, 8.16, 13.39], [-5.08, 6.97, 13.53], [4.56, 5.77, 13.68], [-2.41, 11.12, 14.06], [1.68, 3.8, 14.21], [-3.15, 10.77, 15.58], [2.42, 4.15, 15.73], [2.14, 5.77, 16.12], [-2.66, 6.97, 16.26], [-2.69, 8.16, 16.4], [-2.41, 9.78, 16.78], [1.68, 3.17, 16.94], [-3.15, 10.14, 18.3], [2.42, 2.82, 18.46], [-5.11, 8.16, 18.84], [-5.08, 6.97, 18.98], [4.56, 5.77, 19.12], [-2.41, 11.12, 19.51], [1.68, 3.8, 19.66], [-3.14, 10.77, 21.02], [2.43, 4.13, 21.17], [2.15, 5.74, 21.6], [-2.61, 6.92, 21.61], [-2.62, 8.12, 21.62], [-2.41, 9.71, 22.16], [1.7, 3.08, 22.29], [-3.19, 9.94, 23.67], [2.36, 2.82, 23.87], [-5.2, 8.1, 24.16], [-5.01, 6.93, 24.07], [4.82, 5.54, 24.29], [-2.34, 10.9, 24.79], [1.7, 3.85, 24.97], [-0.73, 2.68, 7.48], [-2.22, 2.33, 7.98], [4.3, 7.8, 7.91], [4.55, 6.6, 7.94], [-0.15, 5.42, 7.97], [-0.02, 3.79, 8.5], [-3.17, 3.5, 8.78], [-0.74, 3.74, 10.12], [-2.42, 4.1, 10.24], [-2.69, 5.76, 10.42], [7.04, 6.93, 10.72], [-0.23, 1.13, 11.0], [0.0, 2.79, 11.34], [-3.16, 3.19, 11.5], [-0.74, 3.17, 12.85], [-2.41, 2.82, 13.01], [4.56, 8.16, 13.39], [4.59, 6.97, 13.53], [-0.27, 5.77, 13.68], [0.01, 4.15, 14.06], [-3.15, 3.8, 14.21], [-0.74, 3.8, 15.58], [-2.41, 4.15, 15.73], [-2.69, 5.77, 16.12], [7.01, 6.97, 16.26], [-0.27, 1.2, 16.4], [0.01, 2.82, 16.78], [-3.15, 3.17, 16.94], [-0.74, 3.17, 18.3], [-2.41, 2.82, 18.46], [4.56, 8.16, 18.84], [4.59, 6.97, 18.98], [-0.27, 5.77, 19.12], [0.01, 4.15, 19.51], [-3.15, 3.8, 19.66], [-0.74, 3.78, 21.01], [-2.41, 4.12, 21.18], [-2.67, 5.72, 21.62], [7.0, 6.95, 21.71], [-0.3, 1.18, 21.84], [0.02, 2.8, 22.22], [-3.17, 3.12, 22.37], [-0.74, 3.2, 23.73], [-2.34, 2.63, 23.79], [4.76, 7.93, 24.02], [4.8, 6.73, 24.15], [-0.38, 5.79, 25.25], [0.06, 4.0, 25.1], [-3.19, 3.51, 25.01], [-0.61, 10.23, 48.52], [0.75, 8.49, 47.82], [-2.76, 10.23, 47.81], [2.19, 10.23, 47.27], [-2.4, 10.22, 45.59], [-1.01, 8.48, 44.96], [2.61, 10.22, 44.98], [0.38, 10.22, 44.29], [3.04, 3.24, 42.7], [-2.82, 8.47, 42.02], [0.81, 10.22, 42.02], [-1.43, 10.21, 41.34], [1.27, 10.21, 39.75], [2.66, 8.47, 39.07], [-0.96, 10.22, 39.07], [-3.2, 10.21, 38.39], [-0.5, 10.21, 36.8], [0.9, 8.47, 36.12], [-2.73, 10.22, 36.12], [2.29, 10.21, 35.43], [-2.26, 10.21, 33.85], [-0.87, 8.47, 33.17], [2.75, 10.22, 33.16], [0.52, 10.21, 32.48], [3.18, 3.24, 30.89], [-2.67, 8.49, 30.19], [0.95, 10.25, 30.21], [-1.27, 10.22, 29.53], [1.32, 10.24, 27.91], [2.77, 8.53, 27.39], [-0.89, 10.24, 27.27], [-3.1, 10.36, 26.78], [-0.61, 6.75, 48.52], [0.75, 5.01, 47.82], [-2.76, 6.75, 47.81], [2.19, 6.75, 47.27], [-2.4, 6.74, 45.59], [-1.01, 5.0, 44.96], [2.61, 6.74, 44.98], [0.38, 6.74, 44.29], [-4.21, 6.73, 42.7], [-2.82, 4.99, 42.02], [0.81, 6.73, 42.02], [-1.43, 6.73, 41.34], [1.27, 6.73, 39.75], [2.66, 4.99, 39.07], [-0.96, 6.73, 39.07], [-3.2, 6.73, 38.39], [-0.5, 6.73, 36.8], [0.9, 4.99, 36.12], [-2.73, 6.73, 36.12], [2.29, 6.73, 35.43], [-2.26, 6.73, 33.85], [-0.87, 4.99, 33.17], [2.75, 6.73, 33.16], [0.52, 6.73, 32.48], [-4.06, 6.75, 30.89], [-2.68, 5.0, 30.21], [0.91, 6.77, 30.21], [-1.31, 6.76, 29.48], [1.33, 6.77, 27.96], [2.79, 5.07, 27.54], [-0.91, 6.5, 27.25], [-3.1, 6.74, 26.55], [-0.61, 3.26, 48.52], [0.75, 1.52, 47.82], [-2.76, 3.26, 47.81], [2.19, 3.27, 47.27], [-2.4, 3.25, 45.59], [-1.01, 1.51, 44.96], [2.61, 3.25, 44.98], [0.38, 3.25, 44.29], [3.04, 10.21, 42.7], [4.43, 8.47, 42.02], [0.81, 3.25, 42.02], [-1.43, 3.25, 41.34], [1.27, 3.24, 39.75], [-4.59, 8.47, 39.07], [-0.96, 3.25, 39.07], [-3.2, 3.25, 38.39], [-0.5, 3.24, 36.8], [0.9, 1.5, 36.12], [-2.73, 3.25, 36.12], [2.29, 3.25, 35.43], [-2.26, 3.24, 33.85], [-0.87, 1.5, 33.17], [2.75, 3.25, 33.16], [0.52, 3.25, 32.48], [3.18, 10.24, 30.9], [4.58, 8.48, 30.31], [0.93, 3.23, 30.22], [-1.3, 3.23, 29.59], [1.37, 3.26, 27.97], [-4.46, 8.5, 27.31], [-0.81, 3.3, 27.19], [-3.02, 3.27, 26.67], [6.64, 6.75, 48.52], [0.75, 11.97, 47.82], [4.49, 6.75, 47.81], [-5.06, 6.75, 47.27], [4.85, 6.74, 45.59], [-1.01, 11.96, 44.96], [-4.64, 6.74, 44.98], [-6.87, 6.74, 44.29], [3.04, 6.73, 42.7], [4.43, 4.99, 42.02], [-6.45, 6.73, 42.02], [5.82, 6.73, 41.34], [-5.98, 6.73, 39.75], [-4.59, 4.99, 39.07], [6.29, 6.73, 39.07], [4.06, 6.73, 38.39], [6.76, 6.73, 36.8], [0.9, 11.95, 36.12], [4.52, 6.73, 36.12], [-4.97, 6.73, 35.43], [4.99, 6.73, 33.85], [-0.87, 11.95, 33.17], [-4.5, 6.73, 33.16], [-6.74, 6.73, 32.48], [3.15, 6.73, 30.91], [4.57, 4.98, 30.22], [-6.28, 6.73, 30.21], [5.97, 6.74, 29.68], [-5.88, 6.8, 27.88], [-4.56, 4.99, 27.14], [6.33, 6.95, 27.48], [4.16, 6.81, 26.95]], "relaxed_positions_A": [[1.68, 9.65, 7.48], [0.19, 9.3, 7.98], [-0.53, 7.8, 7.91], [-0.29, 6.6, 7.94], [-4.99, 5.42, 7.97], [2.4, 10.76, 8.5], [-0.75, 10.46, 8.78], [1.68, 10.71, 10.12], [0.0, 11.07, 10.24], [-0.27, 12.73, 10.42], [2.2, 6.93, 10.72], [2.19, 8.1, 11.0], [2.42, 9.76, 11.34], [-0.75, 10.16, 11.5], [1.68, 10.14, 12.85], [0.01, 9.78, 13.01], [-0.27, 8.16, 13.39], [-0.24, 6.97, 13.53], [-5.11, 5.77, 13.68], [2.42, 11.12, 14.06], [-0.74, 10.77, 14.21], [1.68, 10.77, 15.58], [0.01, 11.12, 15.73], [-0.27, 12.74, 16.12], [2.18, 6.97, 16.26], [2.14, 8.16, 16.4], [2.42, 9.78, 16.78], [-0.74, 10.14, 16.94], [1.68, 10.14, 18.3], [0.01, 9.78, 18.46], [-0.27, 8.16, 18.84], [-0.24, 6.97, 18.98], [-5.11, 5.77, 19.12], [2.42, 11.12, 19.51], [-0.74, 10.77, 19.66], [1.68, 10.76, 21.04], [-0.0, 11.1, 21.2], [-0.28, 12.73, 21.59], [2.15, 6.94, 21.71], [2.11, 8.14, 21.82], [2.41, 9.74, 22.23], [-0.74, 10.09, 22.41], [1.67, 10.06, 23.8], [0.02, 9.62, 23.92], [-0.13, 7.89, 24.05], [-0.21, 6.84, 24.62], [-4.91, 5.71, 24.0], [2.5, 11.22, 24.78], [-0.75, 10.41, 25.19], [-3.15, 9.65, 7.48], [-4.64, 9.3, 7.98], [-5.37, 7.8, 7.91], [-5.12, 6.6, 7.94], [4.68, 5.42, 7.97], [-2.44, 10.76, 8.5], [1.66, 3.5, 8.78], [-3.16, 10.71, 10.12], [2.42, 4.1, 10.24], [2.15, 5.76, 10.42], [-2.63, 6.93, 10.72], [-2.65, 8.1, 11.0], [-2.41, 9.76, 11.34], [1.67, 3.19, 11.5], [-3.15, 10.14, 12.85], [2.42, 2.82, 13.01], [-5.11, 8.16, 13.39], [-5.08, 6.97, 13.53], [4.56, 5.77, 13.68], [-2.41, 11.12, 14.06], [1.68, 3.8, 14.21], [-3.15, 10.77, 15.58], [2.42, 4.15, 15.73], [2.14, 5.77, 16.12], [-2.66, 6.97, 16.26], [-2.69, 8.16, 16.4], [-2.41, 9.78, 16.78], [1.68, 3.17, 16.94], [-3.15, 10.14, 18.3], [2.42, 2.82, 18.46], [-5.11, 8.16, 18.84], [-5.08, 6.97, 18.98], [4.56, 5.77, 19.12], [-2.41, 11.12, 19.51], [1.68, 3.8, 19.66], [-3.14, 10.77, 21.02], [2.43, 4.13, 21.17], [2.14, 5.74, 21.61], [-2.63, 6.92, 21.61], [-2.61, 8.13, 21.58], [-2.41, 9.7, 22.16], [1.69, 3.08, 22.3], [-3.18, 9.91, 23.68], [2.36, 2.82, 23.87], [-5.24, 8.09, 24.12], [-5.05, 6.92, 24.09], [4.82, 5.52, 24.26], [-2.33, 10.89, 24.78], [1.71, 3.83, 24.99], [-0.73, 2.68, 7.48], [-2.22, 2.33, 7.98], [4.3, 7.8, 7.91], [4.55, 6.6, 7.94], [-0.15, 5.42, 7.97], [-0.02, 3.79, 8.5], [-3.17, 3.5, 8.78], [-0.74, 3.74, 10.12], [-2.42, 4.1, 10.24], [-2.69, 5.76, 10.42], [7.04, 6.93, 10.72], [-0.23, 1.13, 11.0], [0.0, 2.79, 11.34], [-3.16, 3.19, 11.5], [-0.74, 3.17, 12.85], [-2.41, 2.82, 13.01], [4.56, 8.16, 13.39], [4.59, 6.97, 13.53], [-0.27, 5.77, 13.68], [0.01, 4.15, 14.06], [-3.15, 3.8, 14.21], [-0.74, 3.8, 15.58], [-2.41, 4.15, 15.73], [-2.69, 5.77, 16.12], [7.01, 6.97, 16.26], [-0.27, 1.2, 16.4], [0.01, 2.82, 16.78], [-3.15, 3.17, 16.94], [-0.74, 3.17, 18.3], [-2.41, 2.82, 18.46], [4.56, 8.16, 18.84], [4.59, 6.97, 18.98], [-0.27, 5.77, 19.12], [0.01, 4.15, 19.51], [-3.15, 3.8, 19.66], [-0.74, 3.79, 21.02], [-2.41, 4.12, 21.18], [-2.7, 5.72, 21.63], [6.99, 6.96, 21.7], [-0.32, 1.19, 21.81], [0.02, 2.81, 22.22], [-3.17, 3.12, 22.37], [-0.74, 3.18, 23.74], [-2.34, 2.62, 23.79], [4.73, 7.92, 24.0], [4.79, 6.72, 24.13], [-0.36, 5.78, 25.25], [0.07, 3.98, 25.12], [-3.21, 3.48, 25.03], [-0.6, 10.23, 48.55], [0.76, 8.49, 47.86], [-2.75, 10.23, 47.84], [2.2, 10.23, 47.3], [-2.39, 10.22, 45.63], [-1.0, 8.48, 44.99], [2.63, 10.22, 45.01], [0.4, 10.22, 44.33], [3.06, 3.24, 42.74], [-2.81, 8.47, 42.06], [0.82, 10.21, 42.06], [-1.41, 10.21, 41.37], [1.29, 10.21, 39.79], [2.68, 8.47, 39.11], [-0.95, 10.21, 39.11], [-3.18, 10.21, 38.42], [-0.48, 10.21, 36.84], [0.91, 8.47, 36.15], [-2.72, 10.21, 36.15], [2.3, 10.21, 35.47], [-2.25, 10.21, 33.88], [-0.86, 8.47, 33.2], [2.77, 10.21, 33.2], [0.53, 10.21, 32.52], [3.19, 3.24, 30.92], [-2.67, 8.49, 30.19], [0.95, 10.25, 30.24], [-1.26, 10.23, 29.54], [1.35, 10.22, 27.94], [2.82, 8.51, 27.45], [-0.88, 10.26, 27.29], [-3.08, 10.34, 26.79], [-0.6, 6.75, 48.55], [0.76, 5.0, 47.86], [-2.75, 6.74, 47.84], [2.2, 6.75, 47.3], [-2.39, 6.74, 45.63], [-1.0, 4.99, 44.99], [2.63, 6.74, 45.01], [0.4, 6.74, 44.33], [-4.2, 6.73, 42.74], [-2.81, 4.98, 42.06], [0.82, 6.73, 42.06], [-1.41, 6.73, 41.37], [1.29, 6.73, 39.79], [2.68, 4.98, 39.11], [-0.95, 6.73, 39.11], [-3.18, 6.73, 38.42], [-0.48, 6.73, 36.84], [0.91, 4.98, 36.15], [-2.72, 6.73, 36.15], [2.3, 6.73, 35.47], [-2.25, 6.73, 33.88], [-0.86, 4.98, 33.2], [2.77, 6.73, 33.2], [0.53, 6.73, 32.52], [-4.05, 6.74, 30.91], [-2.67, 5.0, 30.25], [0.91, 6.76, 30.24], [-1.3, 6.74, 29.5], [1.35, 6.74, 27.99], [2.84, 5.05, 27.58], [-0.9, 6.45, 27.27], [-3.07, 6.73, 26.55], [-0.6, 3.26, 48.55], [0.76, 1.52, 47.86], [-2.75, 3.26, 47.84], [2.2, 3.26, 47.3], [-2.39, 3.25, 45.63], [-1.0, 1.51, 44.99], [2.63, 3.25, 45.01], [0.4, 3.25, 44.33], [3.06, 10.21, 42.74], [4.45, 8.47, 42.06], [0.82, 3.25, 42.06], [-1.41, 3.24, 41.37], [1.29, 3.24, 39.79], [-4.57, 8.47, 39.11], [-0.95, 3.25, 39.11], [-3.18, 3.24, 38.42], [-0.48, 3.24, 36.84], [0.91, 1.5, 36.15], [-2.72, 3.25, 36.15], [2.3, 3.24, 35.47], [-2.25, 3.24, 33.88], [-0.86, 1.5, 33.2], [2.77, 3.25, 33.2], [0.53, 3.24, 32.52], [3.19, 10.23, 30.93], [4.57, 8.47, 30.3], [0.94, 3.22, 30.26], [-1.3, 3.22, 29.62], [1.39, 3.25, 28.0], [-4.41, 8.49, 27.37], [-0.81, 3.35, 27.21], [-2.99, 3.26, 26.69], [6.65, 6.75, 48.55], [0.76, 11.97, 47.86], [4.51, 6.74, 47.84], [-5.05, 6.75, 47.3], [4.86, 6.74, 45.63], [-1.0, 11.96, 44.99], [-4.63, 6.74, 45.01], [-6.85, 6.74, 44.33], [3.06, 6.73, 42.74], [4.45, 4.98, 42.06], [-6.43, 6.73, 42.06], [5.84, 6.73, 41.37], [-5.96, 6.73, 39.79], [-4.57, 4.98, 39.11], [6.3, 6.73, 39.11], [4.07, 6.73, 38.42], [6.77, 6.73, 36.84], [0.91, 11.95, 36.15], [4.54, 6.73, 36.15], [-4.95, 6.73, 35.47], [5.0, 6.73, 33.88], [-0.86, 11.95, 33.2], [-4.49, 6.73, 33.2], [-6.72, 6.73, 32.52], [3.16, 6.72, 30.93], [4.56, 4.98, 30.22], [-6.29, 6.71, 30.23], [5.97, 6.73, 29.68], [-5.87, 6.79, 27.91], [-4.5, 4.98, 27.2], [6.33, 6.89, 27.49], [4.18, 6.79, 26.92]], "largest_force_eV_per_A": 0.041}, "run_times": ["structure search with the learned potential PET-MAD and D3 (275 atoms): 702 s on 16 vCPUs (AMD EPYC).", "r²SCAN+rVV10 potentials and edges of a bulk crystal in our DFT code, 2 runs (4 to 14 atoms): 5 to 8 s each on 16 vCPUs (AMD EPYC, Intel Xeon).", "HSE06 band edges of a bulk crystal in our DFT code, 2 runs (4 to 14 atoms): 8 to 16 s each on 16 vCPUs (AMD EPYC, Intel Xeon).", "r²SCAN+rVV10 relaxation of a slab in our DFT code, 3 runs (128 to 275 atoms): 61 to 1,063 s each on 16 vCPUs (AMD EPYC, Intel Xeon).", "r²SCAN+rVV10 single point of a slab in our DFT code, 3 runs (128 to 275 atoms): 27 to 311 s each on 16 vCPUs (AMD EPYC, Intel Xeon)."]}